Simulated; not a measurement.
{"formula": "YCrS3", "space_group": "Pnma", "property": "orbital make-up of the electronic states", "method": {"name": "r²SCAN, with Löwdin's projections of the states", "program": "our DFT code", "known_error": "In our tests on 61 crystals, our DFT code and VASP agreed within 0.05 eV on a centre and 1 point on a share nine times in ten, but another choice of orbitals often changes a share by 10 to 60% of itself, and typically moves a centre by 0.1 eV, or by 0.3 for an early metal's d and 0.7 for a metal's p."}, "notes": ["Our DFT code projects the states on free atoms' orbitals, made orthogonal by Löwdin's method, and our own script averages over energy, so counts and shares are approximate.", "A shell's centre is the mean energy of the middle 80% of its filled states, over all its element's atoms, and its marks are the means around their 10% and 90% points. Its count includes its share of the bonds, so a formally empty shell has one too.", "Energies are from the valence-band top, and states are counted down to −17 eV. A shell may have gaps between its marks, so its centre is a mean and needn't be a level. Weight in a distant band can pull a mark far out, and the centre too.", "The shares of the highest filled and the lowest empty state are means over any states that are degenerate with them. Those within 0.3 eV can differ, since a flatter band nearby can outweigh that state.", "The rest of the states lies in shells that aren't named, such as most elements' outer s, or in no orbital, as between the atoms. Most metals' empty p shells aren't projected on, so their neighbours' counts and shares take in part of that weight.", "The d shell of Y is wide enough to take in part of the neighbours' states, so its weight in the filled states can be too high.", "The remaining notes are on the crystal's structure and ground state.", "r²SCAN can choose the wrong magnetic order, or give one to a crystal that really has none."], "caution": "The crystal's structure or ground state is in some doubt; see the notes after the results.", "values": {"filled_shells": {"Y 4d": {"electrons_per_atom": 1.8, "centre_eV": null, "lower_mark_eV": null, "upper_mark_eV": -1.8}, "Cr 3d": {"electrons_per_atom": 4.7, "centre_eV": -2.6, "lower_mark_eV": -5.9, "upper_mark_eV": -1.1}, "S 3p": {"electrons_per_atom": 4.7, "centre_eV": -3.39, "lower_mark_eV": -5.4, "upper_mark_eV": -1.3}}, "shares_within_0.3_eV_of_the_valence_band_top_percent": {"S 3p": 86, "Cr 3d": 6, "Y 4d": 3, "the rest": 5}, "shares_within_0.3_eV_of_the_conduction_band_bottom_percent": {"Y 4d": 48, "Cr 3d": 32, "S 3p": 9, "the rest": 11}, "shares_of_the_highest_filled_state_percent": {"S 3p": 90, "Y 4d": 4, "Cr 3d": 1, "the rest": 5}, "shares_of_the_lowest_empty_state_percent": {"Y 4d": 51, "Cr 3d": 31, "S 3p": 7, "the rest": 12}}, "structure": {"cell": {"a": 7.621, "b": 3.707, "c": 12.871}, "sites": [["Y", "4c", 0.0897, 0.25, 0.1717], ["Cr", "4c", 0.3443, 0.25, 0.9502], ["S", "4c", 0.1929, 0.25, 0.7891], ["S", "4c", 0.3416, 0.25, 0.5079], ["S", "4c", 0.4852, 0.25, 0.1132]], "relaxed_in": "r²SCAN", "starting_structure": "a guess, made by putting other elements into another crystal's structure, and relaxing or resizing it with learned potentials"}, "ground_state": {"method": "r²SCAN", "program": "our DFT code", "energy_above_hull_meV_per_atom": 32, "magnetic_order": "antiferromagnetic"}, "notes_on_the_results": {"notes": ["Part of Y 4d lies far down, among the s bands, which pull its lower mark down to −12.9 eV, and can pull its centre too, which comes out at −4.59 eV, so neither is given as a value.", "The remaining notes are on the crystal's structure and ground state.", "Without a U, the gap in r²SCAN of a compound with moments on an open d shell can be several times too narrow."]}, "run_times": {"this_property": ["Our DFT code, r²SCAN single point with density of states (20 atoms, 96 k-points, 600-point k-mesh for the density of states, spin-polarised): 2.9 min on 16 vCPUs (AMD EPYC)."]}}